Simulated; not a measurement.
{"material": "P-3m1 HfSe₂(0001) on F-43m DyNiSb(100)", "family": "junctions of semiconductors and insulators", "design": {"substrate": "DyNiSb", "film": "HfSe2", "fit": 1}, "method": "One abrupt interface between two stoichiometric slabs in vacuum, at 0 K, with the film strained to the substrate. Indices are on the axes of each space group's standard setting. Each crystal was relaxed beforehand in r²SCAN+rVV10 in VASP. The learned potential PET-MAD ranked its faces and endings, and with D3 chose the arrangement, and but for magnetic metals and some other magnets set the film's thinning and inner displacements and each slab's far face, which DFT holds as they are. r²SCAN+rVV10 in our DFT code (PAW, 480 eV, dipole correction) relaxed up to 6 Å on each side of the interface, and the same atoms of each slab alone, for up to three pairs of endings. The values are those of the pair with the highest work of separation less the cost of its two cuts, which is the potential's. Band edges are those of the unstrained bulk crystals in HSE06, plus any spin–orbit shift from r²SCAN in VASP, lined up by the atoms' potentials in each slab's middle, and followed to the interface along any field there.", "check_against_measurements": {"summary": "The valence offsets were compared with published measurements on 103 pairs, whatever face was measured, and the conduction offsets on 40, many of them derived from measured gaps. They were 0.91 and 0.93 eV off (root mean square). Half of the valence offsets were within 0.38 eV, but 19 missed by over 1 eV, and the worst by 3.9 eV. Sorted afterwards, those with a face that is said to be made neutral by a partly filled plane, or with a warning of a field, did no better than predicting no change, and those with a gap of over 6 eV were about 1.2 eV off. The work and the dipole are unchecked. About a fifth of the library was added after this comparison: most of its magnets, ordered alloys and semimetals, every crystal of over 24 atoms, and those with Pr, Nd or a noble gas.", "properties": {"valence offset": {"bar": "missed, with a mean error in a change of 0.92 eV, against a bar of 0.35 and 1.76 for predicting no change", "least_change_taken_as_resolved": "0.95 eV"}, "conduction offset": {"bar": "missed, with a mean error in a change of 0.70 eV, against a bar of 0.35 and 1.42 for predicting no change", "least_change_taken_as_resolved": "0.95 eV"}}}, "known_limit": "Where our DFT code holds a lanthanide's 4f shell in the core, it uses pslibrary's PAW files with an added f projector. That projector was set by agreement with VASP, so a repeat in VASP isn't wholly independent.", "warnings": ["The 4f electrons of Dy are held in the core, as for a trivalent atom, by pslibrary's PAW files with an added f projector that was set by agreement with VASP.", "Nothing tests whether the two crystals would react, or whether this interface could be grown. Other faces, endings or oxygen contents can give very different values."], "caution": "Some of these results are doubtful; see the notes after them.", "substrate": {"formula": "DyNiSb", "space_group": "F-43m", "lattice_lengths_A": [6.294, 6.294, 6.294], "face": "(100)", "cells_in_the_ending": 2, "outer_planes_before_relaxing": "Ni, Dy₂Sb₂ at 1.6 Å", "hse06_gap_eV": 0.43, "r2scan_rvv10_gap_without_spin_orbit_coupling_eV": 0.41, "spin_orbit_coupling_included": true, "bare_ionisation_energy_eV": 3.87, "bare_electron_affinity_eV": 3.43}, "film": {"formula": "HfSe2", "space_group": "P-3m1", "lattice_lengths_A": [3.755, 3.755, 6.19], "face": "(0001)", "cells_in_the_ending": 1, "outer_planes_before_relaxing": "Se, Hf at 1.6 Å", "note": "The lattice lengths are the unstrained crystal's, and the bare levels the strained film's.", "hse06_gap_eV": 1.0, "r2scan_rvv10_gap_without_spin_orbit_coupling_eV": 0.78, "spin_orbit_coupling_included": true, "bare_ionisation_energy_eV": 5.8, "bare_electron_affinity_eV": 4.8}, "fit": "10 cells of HfSe₂(0001) on 6 of DyNiSb(100), with [1-100] along [001], in 118.8 Å² and 246 atoms; the film is strained by +0.6% and −3.2% in the plane and +1.4% along its normal", "values": {"valence_offset_eV": -0.54, "conduction_offset_eV": 0.03, "work_of_separation_J_per_m2": 1.06, "shortest_distance_across_A": 2.34, "interface_dipole_eV": 1.4, "alignment": "between types I and II, as the two conduction edges are nearly level"}, "standard_errors": {}, "definitions": {"valence_offset_eV": "The film's valence edge less the substrate's.", "conduction_offset_eV": "The film's conduction edge less the substrate's.", "work_of_separation_J_per_m2": "The energy to part the interface into two relaxed slabs, with the film still strained.", "shortest_distance_across_A": "The shortest distance between an atom of the substrate and one of the film.", "interface_dipole_eV": "How far joining raises the film's levels against the substrate's, from where a common vacuum level puts them."}, "search": ["the learned potential PET-MAD, with D3's dispersion, relaxed 32 placings, and has a work of separation of 1.18 J/m² for this one", "DyNiSb(100) is made neutral by a partly filled outer plane, and ends, before relaxing and in 2 cells of its face, in Ni, Dy₂Sb₂ at 1.6 Å", "HfSe₂ ends, before relaxing and in one cell of its face, in Se, Hf at 1.6 Å", "the potential has no spin, and was given Y in place of Dy"], "other_endings": [], "bonding": "shortest distance across 2.34 Å (Se–Ni, the film's atom first); contacts within 1.17 times their covalent radii and 0.7 Å of both atoms' shortest: Se–Ni 5.9 per nm² at 2.34–2.78 Å, Se–Dy 5.0 per nm² at 2.91–3.49 Å, Hf–Ni 0.8 per nm² at 3.14 Å", "structure": {"cell_A": [[4.45, 4.45, 0.0], [-13.351, 13.351, 0.0], [0.0, 0.0, 60.48]], "symbols": "Ni Dy Sb Dy Sb Ni Ni Dy Sb Dy Sb Ni Ni Dy Sb Dy Sb Ni Ni Dy Sb Dy Sb Ni Ni Dy Sb Dy Sb Ni Ni Dy Sb Dy Sb Ni Ni Dy Sb Dy Sb Ni Ni Dy Sb Dy Sb Ni Ni Dy Sb Dy Sb Ni Ni Dy Sb Dy Sb Ni Ni Dy Sb Dy Sb Ni Ni Dy Sb Dy Sb Ni Ni Dy Sb Dy Sb Ni Ni Dy Sb Dy Sb Ni Ni Dy Sb Dy Sb Ni Ni Dy Sb Dy Sb Ni Ni Dy Sb Dy Sb Ni Ni Dy Sb Dy Sb Ni Ni Dy Sb Dy Sb Ni Ni Dy Sb Dy Sb Ni Ni Dy Sb Dy Sb Ni Se Hf Se Se Hf Se Se Hf Se Se Hf Se Se Hf Se Se Hf Se Se Hf Se Se Hf Se Se Hf Se Se Hf Se Se Hf Se Se Hf Se Se Hf Se Se Hf Se Se Hf Se Se Hf Se Se Hf Se Se Hf Se Se Hf Se Se Hf Se Se Hf Se Se Hf Se Se Hf Se Se Hf Se Se Hf Se Se Hf Se Se Hf Se Se Hf Se Se Hf Se Se Hf Se Se Hf Se Se Hf Se Se Hf Se Se Hf Se Se Hf Se Se Hf Se Se Hf Se Se Hf Se Se Hf Se Se Hf Se", "substrate_atoms": 126, "positions_from_the_learned_potential_A": [[-2.22, 4.45, 7.72], [-0.09, 8.9, 8.91], [-2.23, 2.24, 8.87], [0.08, 4.45, 8.91], [-11.13, 15.57, 8.87], [0.0, 6.68, 10.48], [-0.0, 2.23, 10.48], [-11.13, 15.57, 12.05], [0.01, 4.45, 12.05], [-2.23, 2.23, 12.05], [4.44, 4.45, 12.05], [-2.23, 4.45, 13.62], [2.23, 4.45, 13.62], [-4.45, 4.45, 15.19], [2.23, 6.68, 15.19], [0.0, 4.45, 15.19], [2.23, 2.23, 15.19], [0.0, 6.68, 16.77], [0.0, 2.23, 16.77], [-2.23, 6.68, 18.34], [0.0, 4.45, 18.34], [-2.23, 2.23, 18.34], [0.0, 0.0, 18.34], [-2.23, 4.45, 19.91], [2.23, 4.45, 19.91], [-4.45, 4.45, 21.49], [2.23, 6.68, 21.49], [0.0, 4.45, 21.49], [2.23, 2.23, 21.49], [0.0, 6.68, 23.06], [0.0, 2.23, 23.06], [-2.25, 6.67, 24.62], [-0.0, 4.48, 24.68], [-2.21, 2.23, 24.61], [-8.91, 17.78, 24.66], [-2.22, 4.45, 26.24], [2.22, 4.47, 26.24], [-8.86, 17.61, 27.91], [-2.09, 2.23, 27.71], [-0.0, 4.64, 27.97], [2.13, 2.21, 27.64], [0.17, 2.14, 29.32], [-6.67, 8.9, 7.72], [-4.54, 13.35, 8.91], [-6.68, 6.69, 8.87], [-4.37, 8.9, 8.91], [-2.23, 6.67, 8.87], [-4.45, 11.13, 10.48], [-4.45, 6.68, 10.48], [-2.23, 6.67, 12.05], [-4.44, 8.9, 12.05], [-6.68, 6.68, 12.05], [-0.01, 8.9, 12.05], [-6.68, 8.9, 13.62], [-2.23, 8.9, 13.62], [-8.9, 8.9, 15.19], [-2.23, 11.13, 15.19], [-4.45, 8.9, 15.19], [-2.23, 6.68, 15.19], [-4.45, 11.13, 16.77], [-4.45, 6.68, 16.77], [-6.68, 11.13, 18.34], [-4.45, 8.9, 18.34], [-6.68, 6.68, 18.34], [-4.45, 4.45, 18.34], [-6.68, 8.9, 19.91], [-2.23, 8.9, 19.91], [-8.9, 8.9, 21.49], [-2.23, 11.13, 21.49], [-4.45, 8.9, 21.49], [-2.23, 6.68, 21.49], [-4.45, 11.13, 23.06], [-4.45, 6.68, 23.06], [-6.68, 11.12, 24.62], [-4.45, 8.92, 24.7], [-6.66, 6.67, 24.62], [-0.01, 8.87, 24.68], [-6.66, 8.9, 26.26], [-2.27, 8.89, 26.26], [-0.01, 8.72, 27.91], [-6.57, 6.66, 27.73], [-4.47, 9.08, 28.05], [-2.37, 6.65, 27.73], [-4.53, 6.63, 29.58], [-11.12, 13.35, 7.72], [4.36, 4.45, 8.91], [-11.13, 11.14, 8.87], [-8.82, 13.35, 8.91], [-6.68, 11.12, 8.87], [-8.9, 15.58, 10.48], [-8.9, 11.13, 10.48], [-6.68, 11.12, 12.05], [-8.89, 13.35, 12.05], [-11.13, 11.13, 12.05], [-4.46, 13.35, 12.05], [-11.13, 13.35, 13.62], [-6.68, 13.35, 13.62], [-13.35, 13.35, 15.19], [-6.68, 15.58, 15.19], [-8.9, 13.35, 15.19], [-6.68, 11.13, 15.19], [-8.9, 15.58, 16.77], [-8.9, 11.13, 16.77], [-11.13, 15.58, 18.34], [-8.9, 13.35, 18.34], [-6.68, 15.58, 18.34], [-8.9, 8.9, 18.34], [-11.13, 13.35, 19.91], [-6.68, 13.35, 19.91], [-13.35, 13.35, 21.49], [-6.68, 15.58, 21.49], [-8.9, 13.35, 21.49], [-6.68, 11.13, 21.49], [-8.9, 15.58, 23.06], [-8.9, 11.13, 23.06], [2.21, 2.24, 24.58], [-8.9, 13.37, 24.62], [-11.11, 11.13, 24.6], [-4.43, 13.33, 24.67], [-11.14, 13.36, 26.16], [-6.62, 13.36, 26.18], [-4.46, 13.26, 27.94], [-10.98, 11.16, 27.68], [-8.87, 13.57, 27.77], [-6.8, 11.17, 27.72], [-8.95, 11.37, 29.33], [-7.97, 11.19, 52.76], [-7.37, 9.13, 51.19], [-5.86, 10.63, 49.61], [-7.93, 11.24, 46.54], [-7.32, 9.18, 44.96], [-5.83, 10.67, 43.38], [-7.93, 11.24, 40.26], [-7.32, 9.18, 38.69], [-5.83, 10.67, 37.11], [-8.01, 11.31, 33.92], [-7.17, 9.17, 32.61], [-5.7, 10.6, 30.94], [-10.64, 13.86, 52.76], [-10.04, 11.8, 51.19], [-8.53, 13.3, 49.61], [-10.6, 13.91, 46.54], [-9.99, 11.85, 44.96], [-8.5, 13.34, 43.38], [-10.6, 13.91, 40.26], [-9.99, 11.85, 38.69], [-8.5, 13.34, 37.11], [-10.55, 13.84, 33.89], [-10.01, 11.82, 32.2], [-8.42, 13.33, 30.67], [-7.08, 14.75, 52.76], [-6.48, 12.69, 51.19], [-9.42, 9.74, 49.61], [-7.04, 14.8, 46.54], [-6.43, 12.74, 44.96], [-9.39, 9.78, 43.38], [-7.04, 14.8, 40.26], [-6.43, 12.74, 38.69], [-9.39, 9.78, 37.11], [-7.05, 14.83, 33.83], [-6.37, 12.68, 32.45], [-9.23, 9.62, 30.81], [0.04, 3.18, 52.76], [0.64, 1.12, 51.19], [2.15, 2.62, 49.61], [0.08, 3.23, 46.54], [0.69, 1.17, 44.96], [2.18, 2.66, 43.38], [0.08, 3.23, 40.26], [0.69, 1.17, 38.69], [2.18, 2.66, 37.11], [0.09, 3.27, 34.11], [0.69, 1.23, 32.51], [2.07, 2.81, 30.87], [3.6, 4.07, 52.76], [-9.15, 15.36, 51.19], [-12.1, 12.41, 49.61], [3.64, 4.12, 46.54], [-9.1, 15.41, 44.96], [-12.06, 12.45, 43.38], [3.64, 4.12, 40.26], [-9.1, 15.41, 38.69], [-12.06, 12.45, 37.11], [3.69, 4.09, 34.04], [-9.17, 15.45, 32.37], [-12.17, 12.56, 30.76], [-2.63, 5.85, 52.76], [-2.03, 3.79, 51.19], [-0.52, 5.29, 49.61], [-2.59, 5.9, 46.54], [-1.98, 3.84, 44.96], [-0.49, 5.33, 43.38], [-2.59, 5.9, 40.26], [-1.98, 3.84, 38.69], [-0.49, 5.33, 37.11], [-2.53, 5.98, 34.06], [-1.93, 3.93, 32.55], [-0.44, 5.4, 30.89], [0.93, 6.74, 52.76], [1.53, 4.68, 51.19], [-1.41, 1.73, 49.61], [0.97, 6.79, 46.54], [1.58, 4.73, 44.96], [-1.38, 1.77, 43.38], [0.97, 6.79, 40.26], [1.58, 4.73, 38.69], [-1.38, 1.77, 37.11], [0.98, 6.89, 34.06], [1.6, 4.78, 32.6], [-1.42, 1.86, 30.98], [-5.3, 8.52, 52.76], [-4.7, 6.46, 51.19], [-3.19, 7.96, 49.61], [-5.26, 8.57, 46.54], [-4.65, 6.51, 44.96], [-3.16, 8.0, 43.38], [-5.26, 8.57, 40.26], [-4.65, 6.51, 38.69], [-3.16, 8.0, 37.11], [-5.17, 8.6, 34.17], [-4.6, 6.59, 32.53], [-3.12, 8.13, 30.84], [-1.74, 9.41, 52.76], [-1.14, 7.35, 51.19], [-4.08, 4.4, 49.61], [-1.7, 9.46, 46.54], [-1.09, 7.4, 44.96], [-4.05, 4.44, 43.38], [-1.7, 9.46, 40.26], [-1.09, 7.4, 38.69], [-4.05, 4.44, 37.11], [-1.6, 9.49, 34.1], [-1.07, 7.48, 32.49], [-4.0, 4.54, 30.81], [-4.41, 12.08, 52.76], [-3.81, 10.02, 51.19], [-6.75, 7.07, 49.61], [-4.37, 12.13, 46.54], [-3.76, 10.07, 44.96], [-6.72, 7.11, 43.38], [-4.37, 12.13, 40.26], [-3.76, 10.07, 38.69], [-6.72, 7.11, 37.11], [-4.38, 12.2, 34.09], [-3.68, 10.12, 32.62], [-6.66, 7.16, 30.98]], "relaxed_positions_A": [[-2.22, 4.45, 7.72], [-0.09, 8.9, 8.91], [-2.23, 2.24, 8.87], [0.08, 4.45, 8.91], [-11.13, 15.57, 8.87], [0.0, 6.68, 10.48], [-0.0, 2.23, 10.48], [-11.13, 15.57, 12.05], [0.01, 4.45, 12.05], [-2.23, 2.23, 12.05], [4.44, 4.45, 12.05], [-2.23, 4.45, 13.62], [2.23, 4.45, 13.62], [-4.45, 4.45, 15.19], [2.23, 6.68, 15.19], [0.0, 4.45, 15.19], [2.23, 2.23, 15.19], [0.0, 6.68, 16.77], [0.0, 2.23, 16.77], [-2.23, 6.68, 18.34], [0.0, 4.45, 18.34], [-2.23, 2.23, 18.34], [0.0, 0.0, 18.34], [-2.23, 4.45, 19.91], [2.23, 4.45, 19.91], [-4.45, 4.45, 21.49], [2.23, 6.68, 21.49], [0.0, 4.45, 21.49], [2.23, 2.23, 21.49], [0.0, 6.68, 23.06], [0.0, 2.23, 23.06], [-2.24, 6.68, 24.62], [-0.0, 4.48, 24.68], [-2.21, 2.23, 24.6], [-8.9, 17.79, 24.66], [-2.21, 4.45, 26.23], [2.22, 4.46, 26.23], [-8.85, 17.63, 27.91], [-2.11, 2.22, 27.68], [-0.0, 4.62, 27.95], [2.15, 2.22, 27.62], [0.14, 2.15, 29.27], [-6.67, 8.9, 7.72], [-4.54, 13.35, 8.91], [-6.68, 6.69, 8.87], [-4.37, 8.9, 8.91], [-2.23, 6.67, 8.87], [-4.45, 11.13, 10.48], [-4.45, 6.68, 10.48], [-2.23, 6.67, 12.05], [-4.44, 8.9, 12.05], [-6.68, 6.68, 12.05], [-0.01, 8.9, 12.05], [-6.68, 8.9, 13.62], [-2.23, 8.9, 13.62], [-8.9, 8.9, 15.19], [-2.23, 11.13, 15.19], [-4.45, 8.9, 15.19], [-2.23, 6.68, 15.19], [-4.45, 11.13, 16.77], [-4.45, 6.68, 16.77], [-6.68, 11.13, 18.34], [-4.45, 8.9, 18.34], [-6.68, 6.68, 18.34], [-4.45, 4.45, 18.34], [-6.68, 8.9, 19.91], [-2.23, 8.9, 19.91], [-8.9, 8.9, 21.49], [-2.23, 11.13, 21.49], [-4.45, 8.9, 21.49], [-2.23, 6.68, 21.49], [-4.45, 11.13, 23.06], [-4.45, 6.68, 23.06], [-6.68, 11.12, 24.61], [-4.45, 8.92, 24.7], [-6.66, 6.68, 24.62], [-0.01, 8.88, 24.67], [-6.65, 8.91, 26.27], [-2.25, 8.9, 26.25], [-0.0, 8.73, 27.9], [-6.56, 6.67, 27.72], [-4.45, 9.08, 28.04], [-2.34, 6.66, 27.71], [-4.46, 6.64, 29.39], [-11.12, 13.35, 7.72], [4.36, 4.45, 8.91], [-11.13, 11.14, 8.87], [-8.82, 13.35, 8.91], [-6.68, 11.12, 8.87], [-8.9, 15.58, 10.48], [-8.9, 11.13, 10.48], [-6.68, 11.12, 12.05], [-8.89, 13.35, 12.05], [-11.13, 11.13, 12.05], [-4.46, 13.35, 12.05], [-11.13, 13.35, 13.62], [-6.68, 13.35, 13.62], [-13.35, 13.35, 15.19], [-6.68, 15.58, 15.19], [-8.9, 13.35, 15.19], [-6.68, 11.13, 15.19], [-8.9, 15.58, 16.77], [-8.9, 11.13, 16.77], [-11.13, 15.58, 18.34], [-8.9, 13.35, 18.34], [-6.68, 15.58, 18.34], [-8.9, 8.9, 18.34], [-11.13, 13.35, 19.91], [-6.68, 13.35, 19.91], [-13.35, 13.35, 21.49], [-6.68, 15.58, 21.49], [-8.9, 13.35, 21.49], [-6.68, 11.13, 21.49], [-8.9, 15.58, 23.06], [-8.9, 11.13, 23.06], [2.21, 2.24, 24.58], [-8.89, 13.38, 24.62], [-11.11, 11.13, 24.59], [-4.44, 13.34, 24.66], [-11.14, 13.36, 26.16], [-6.63, 13.37, 26.17], [-4.45, 13.28, 27.9], [-10.98, 11.17, 27.67], [-8.86, 13.58, 27.77], [-6.79, 11.18, 27.7], [-8.93, 11.35, 29.25], [-8.02, 11.16, 52.77], [-7.41, 9.09, 51.19], [-5.91, 10.6, 49.62], [-7.97, 11.21, 46.55], [-7.36, 9.14, 44.97], [-5.87, 10.64, 43.39], [-7.97, 11.21, 40.27], [-7.36, 9.14, 38.69], [-5.87, 10.64, 37.11], [-8.04, 11.31, 33.88], [-7.2, 9.14, 32.6], [-5.7, 10.57, 30.93], [-10.69, 13.83, 52.77], [-10.08, 11.76, 51.19], [-8.58, 13.27, 49.62], [-10.64, 13.88, 46.55], [-10.03, 11.81, 44.97], [-8.54, 13.31, 43.39], [-10.64, 13.88, 40.27], [-10.03, 11.81, 38.69], [-8.54, 13.31, 37.11], [-10.57, 13.82, 33.88], [-10.04, 11.83, 32.14], [-8.43, 13.33, 30.64], [-7.13, 14.72, 52.77], [-6.52, 12.65, 51.19], [-9.47, 9.71, 49.62], [-7.08, 14.77, 46.55], [-6.47, 12.7, 44.97], [-9.43, 9.75, 43.39], [-7.08, 14.77, 40.27], [-6.47, 12.7, 38.69], [-9.43, 9.75, 37.11], [-7.05, 14.83, 33.8], [-6.38, 12.67, 32.41], [-9.24, 9.6, 30.77], [-0.0, 3.15, 52.77], [0.6, 1.08, 51.19], [2.1, 2.59, 49.62], [0.04, 3.2, 46.55], [0.65, 1.13, 44.97], [2.14, 2.63, 43.39], [0.04, 3.2, 40.27], [0.65, 1.13, 38.69], [2.14, 2.63, 37.11], [0.07, 3.25, 34.12], [0.65, 1.23, 32.5], [2.06, 2.8, 30.88], [3.56, 4.04, 52.77], [-9.19, 15.32, 51.19], [-12.14, 12.38, 49.62], [3.6, 4.09, 46.55], [-9.14, 15.38, 44.97], [-12.1, 12.42, 43.39], [3.6, 4.09, 40.27], [-9.14, 15.38, 38.69], [-12.1, 12.42, 37.11], [3.67, 4.06, 34.05], [-9.19, 15.44, 32.36], [-12.21, 12.56, 30.73], [-2.67, 5.82, 52.77], [-2.07, 3.75, 51.19], [-0.57, 5.26, 49.62], [-2.63, 5.87, 46.55], [-2.02, 3.8, 44.97], [-0.53, 5.3, 43.39], [-2.63, 5.87, 40.27], [-2.02, 3.8, 38.69], [-0.53, 5.3, 37.11], [-2.55, 5.96, 34.06], [-1.96, 3.9, 32.53], [-0.46, 5.36, 30.86], [0.89, 6.71, 52.77], [1.49, 4.64, 51.19], [-1.46, 1.7, 49.62], [0.93, 6.76, 46.55], [1.54, 4.69, 44.97], [-1.42, 1.74, 43.39], [0.93, 6.76, 40.27], [1.54, 4.69, 38.69], [-1.42, 1.74, 37.11], [0.96, 6.87, 34.06], [1.57, 4.77, 32.59], [-1.43, 1.83, 30.96], [-5.35, 8.49, 52.77], [-4.74, 6.42, 51.19], [-3.24, 7.93, 49.62], [-5.3, 8.54, 46.55], [-4.69, 6.47, 44.97], [-3.2, 7.97, 43.39], [-5.3, 8.54, 40.27], [-4.69, 6.47, 38.69], [-3.2, 7.97, 37.11], [-5.2, 8.57, 34.17], [-4.61, 6.57, 32.52], [-3.15, 8.1, 30.85], [-1.78, 9.38, 52.77], [-1.18, 7.31, 51.19], [-4.13, 4.37, 49.62], [-1.74, 9.43, 46.55], [-1.13, 7.36, 44.97], [-4.09, 4.41, 43.39], [-1.74, 9.43, 40.27], [-1.13, 7.36, 38.69], [-4.09, 4.41, 37.11], [-1.62, 9.45, 34.09], [-1.07, 7.44, 32.45], [-4.02, 4.53, 30.8], [-4.46, 12.05, 52.77], [-3.85, 9.98, 51.19], [-6.8, 7.04, 49.62], [-4.41, 12.1, 46.55], [-3.8, 10.03, 44.97], [-6.76, 7.08, 43.39], [-4.41, 12.1, 40.27], [-3.8, 10.03, 38.69], [-6.76, 7.08, 37.11], [-4.42, 12.18, 34.1], [-3.68, 10.1, 32.61], [-6.67, 7.14, 31.0]], "largest_force_eV_per_A": 0.031}, "notes_on_the_results": {"warnings": ["The slab of DyNiSb carries a field, by which its levels are put 0.17 eV higher at the interface than in its middle. The values are less sure for that.", "Alone, the slab of DyNiSb has states deep in its gap, as a face that isn't fully reconstructed does. Its bare levels, the dipole and the work may therefore be far from a real surface's.", "The joined cell has next to no gap in r²SCAN, so the offsets depend on how the states there are filled."]}, "run_times": ["structure search with the learned potential PET-MAD and D3 (246 atoms): 338 s on 16 vCPUs (AMD EPYC).", "r²SCAN+rVV10 potentials and edges of a bulk crystal in our DFT code, 2 runs (3 atoms): 3 to 6 s each on 16 vCPUs (AMD EPYC).", "HSE06 band edges of a bulk crystal in our DFT code (3 atoms): 20 s on 16 vCPUs (AMD EPYC).", "HSE06 band edges of a bulk crystal in our DFT code (3 atoms): 6 s on 16 vCPUs (AMD EPYC).", "r²SCAN+rVV10 relaxation of a slab in our DFT code (246 atoms): 3,326 s on 60 vCPUs (AMD EPYC).", "r²SCAN+rVV10 single point of a slab in our DFT code (246 atoms): 869 s on 60 vCPUs (AMD EPYC).", "r²SCAN+rVV10 relaxation of a slab in our DFT code, 2 runs (120 to 126 atoms): 232 to 409 s each on 16 vCPUs (AMD EPYC).", "r²SCAN+rVV10 single point of a slab in our DFT code, 2 runs (120 to 126 atoms): 205 to 294 s each on 16 vCPUs (AMD EPYC)."]}